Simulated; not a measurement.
{"series": "Guests in Ti₃SiC₂, on the Ti site", "what_changes": "the guest", "about": "These values are gathered from the members' own records, and the series may have further members that aren't given here. A pair of members is compared in the methods that have both. The methods disagree on it if two put it in opposite orders, each by more than any stated margin, and it's otherwise too close to tell if one is within that margin. Signs are counted likewise. A percentage is null where the mean size is within the margin. Agreement between methods doesn't show that they're right.", "quantities": [{"quantity": "the solution energy from the guest's element, with the replaced atom going to its own pure element, in eV", "methods_and_checks": ["Calculated in the DFT code at 0 K, at r²SCAN's structures, which began from a learned potential's search. The other methods are single points. These solution energies haven't been checked against measurements."], "members": [{"member": "Li", "r²SCAN": 3.05, "PBEsol": 3.24, "RPBE": 2.87, "optB86b-vdW": 3.03}, {"member": "Be", "r²SCAN": 3.03, "PBEsol": 3.04, "RPBE": 2.78, "optB86b-vdW": 2.9}, {"member": "Na", "r²SCAN": 4.5, "PBEsol": 4.95, "RPBE": 4.48, "optB86b-vdW": 4.68}, {"member": "Mg", "r²SCAN": 2.74, "PBEsol": 2.94, "RPBE": 2.66, "optB86b-vdW": 2.74}, {"member": "Al", "r²SCAN": 2.33, "PBEsol": 2.35, "RPBE": 2.21, "optB86b-vdW": 2.27}, {"member": "K", "r²SCAN": 5.98, "PBEsol": 6.4, "RPBE": 6.09, "optB86b-vdW": 6.13}, {"member": "Ca", "r²SCAN": 2.96, "PBEsol": 3.23, "RPBE": 3.0, "optB86b-vdW": 3.02}, {"member": "Sc", "r²SCAN": 0.55, "PBEsol": 0.67, "RPBE": 0.59, "optB86b-vdW": 0.56}, {"member": "V", "r²SCAN": 0.67, "PBEsol": 0.59, "RPBE": 0.58, "optB86b-vdW": 0.64}, {"member": "Cr", "r²SCAN": 1.81, "PBEsol": 1.58, "RPBE": 1.57, "optB86b-vdW": 1.64}, {"member": "Mn", "r²SCAN": 1.88, "PBEsol": 1.84, "RPBE": 1.72, "optB86b-vdW": 1.85}, {"member": "Fe", "r²SCAN": 2.67, "PBEsol": 2.35, "RPBE": 2.32, "optB86b-vdW": 2.39}, {"member": "Co", "r²SCAN": 2.98, "PBEsol": 2.65, "RPBE": 2.6, "optB86b-vdW": 2.67}, {"member": "Cu", "r²SCAN": 3.83, "PBEsol": 3.81, "RPBE": 3.59, "optB86b-vdW": 3.75}, {"member": "Zn", "r²SCAN": 3.78, "PBEsol": 3.81, "RPBE": 3.62, "optB86b-vdW": 3.74}, {"member": "Ga", "r²SCAN": 3.87, "PBEsol": 3.77, "RPBE": 3.7, "optB86b-vdW": 3.8}, {"member": "Ge", "r²SCAN": 4.96, "PBEsol": 4.59, "RPBE": 4.61, "optB86b-vdW": 4.68}, {"member": "Y", "r²SCAN": 1.65, "PBEsol": 1.83, "RPBE": 1.62, "optB86b-vdW": 1.7}, {"member": "Zr", "r²SCAN": 0.37, "PBEsol": 0.41, "RPBE": 0.31, "optB86b-vdW": 0.38}, {"member": "Nb", "r²SCAN": 0.44, "PBEsol": 0.33, "RPBE": 0.3, "optB86b-vdW": 0.38}, {"member": "Mo", "r²SCAN": 1.23, "PBEsol": 1.01, "RPBE": 1.04, "optB86b-vdW": 1.1}, {"member": "Ru", "r²SCAN": 1.99, "PBEsol": 1.9, "RPBE": 1.85, "optB86b-vdW": 1.96}, {"member": "Rh", "r²SCAN": 2.15, "PBEsol": 2.09, "RPBE": 2.01, "optB86b-vdW": 2.13}, {"member": "Pd", "r²SCAN": 3.06, "PBEsol": 2.95, "RPBE": 2.85, "optB86b-vdW": 2.96}, {"member": "Ag", "r²SCAN": 4.64, "PBEsol": 4.58, "RPBE": 4.39, "optB86b-vdW": 4.53}, {"member": "Cd", "r²SCAN": 4.57, "PBEsol": 4.66, "RPBE": 4.46, "optB86b-vdW": 4.59}, {"member": "In", "r²SCAN": 4.46, "PBEsol": 4.54, "RPBE": 4.44, "optB86b-vdW": 4.56}, {"member": "Sn", "r²SCAN": 4.91, "PBEsol": 4.83, "RPBE": 4.73, "optB86b-vdW": 4.89}, {"member": "Sb", "r²SCAN": 5.82, "PBEsol": 5.55, "RPBE": 5.45, "optB86b-vdW": 5.65}, {"member": "La", "r²SCAN": 2.78, "PBEsol": 3.03, "RPBE": 2.72, "optB86b-vdW": 2.96}, {"member": "Hf", "r²SCAN": 0.23, "PBEsol": 0.27, "RPBE": 0.23, "optB86b-vdW": 0.26}, {"member": "Ta", "r²SCAN": 0.17, "PBEsol": 0.07, "RPBE": 0.06, "optB86b-vdW": 0.13}, {"member": "W", "r²SCAN": 1.27, "PBEsol": 0.91, "RPBE": 1.0, "optB86b-vdW": 1.04}, {"member": "Re", "r²SCAN": 1.66, "PBEsol": 1.46, "RPBE": 1.51, "optB86b-vdW": 1.57}, {"member": "Os", "r²SCAN": 2.24, "PBEsol": 2.09, "RPBE": 2.08, "optB86b-vdW": 2.17}, {"member": "Ir", "r²SCAN": 2.24, "PBEsol": 2.17, "RPBE": 2.11, "optB86b-vdW": 2.22}, {"member": "Pt", "r²SCAN": 2.78, "PBEsol": 2.7, "RPBE": 2.62, "optB86b-vdW": 2.73}, {"member": "Au", "r²SCAN": 4.44, "PBEsol": 4.35, "RPBE": 4.19, "optB86b-vdW": 4.33}, {"member": "Bi", "r²SCAN": 6.37, "PBEsol": 6.16, "RPBE": 5.94, "optB86b-vdW": 6.18}], "agreement": {"margin": 0.05, "PBEsol against r²SCAN": {"on_each_member's_sign": {"agree": 39, "disagree": 0}, "on_each_pair's_order": {"agree": 699, "disagree": 15, "too_close_to_tell": 27}, "mean_difference": -0.0349, "mean_absolute_difference_as_percent_of_the_mean_size": 5.5, "mean_absolute_difference_in_changes_between_members_as_percent_of_their_mean_size": 11.5}, "RPBE against r²SCAN": {"on_each_member's_sign": {"agree": 39, "disagree": 0}, "on_each_pair's_order": {"agree": 710, "disagree": 8, "too_close_to_tell": 23}, "mean_difference": -0.158, "mean_absolute_difference_as_percent_of_the_mean_size": 5.9, "mean_absolute_difference_in_changes_between_members_as_percent_of_their_mean_size": 7.2}, "optB86b-vdW against r²SCAN": {"on_each_member's_sign": {"agree": 39, "disagree": 0}, "on_each_pair's_order": {"agree": 706, "disagree": 10, "too_close_to_tell": 25}, "mean_difference": -0.0551, "mean_absolute_difference_as_percent_of_the_mean_size": 3.4, "mean_absolute_difference_in_changes_between_members_as_percent_of_their_mean_size": 6.6}}}]}